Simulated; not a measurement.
{"formula": "Ag2WS4", "space_group": "P-42m", "property": "effective masses", "method": {"name": "r²SCAN+rVV10 without spin–orbit coupling or phonons, as the bare bands' conductivity masses, averaged over each edge's carriers at 300 K", "program": "The DFT code and BoltzTraP2 26.3.1", "known_error": "In our tests against HSE06 with spin–orbit coupling, r²SCAN's mean masses were 8% off for the electrons of 12 semiconductors and 13% off for the holes of nine, which were mostly too light."}, "notes": ["A carrier's mass is the harmonic mean over directions.", "The distance to the next band is the least at one k-point, among the states within 0.1 eV of the edge.", "The remaining notes are on the crystal's structure and ground state.", "r²SCAN+rVV10 puts Cu's and Ag's filled d levels too high, so such a compound's gap is typically 0.6 to 1.1 eV too narrow, and can close."], "values": {"electron_mass_mₑ": 1.3, "electron_masses_by_direction_mₑ": {"in the ab plane": 1.8, "along c": 0.83}, "electron_density_of_states_mass_mₑ": 2.1, "effective_density_of_conduction_states_at_300_K_per_cm3": 7.4e+19, "conduction_bottom_at": "X", "distance_to_the_next_conduction_band_eV": 0.28, "hole_mass_mₑ": 0.79, "hole_masses_by_direction_mₑ": {"in the ab plane": 0.58, "along c": 3.0}, "hole_density_of_states_mass_mₑ": 0.97, "effective_density_of_valence_states_at_300_K_per_cm3": 2.4e+19, "valence_top_at": "M", "distance_to_the_next_valence_band_eV": 0.57}, "structure": {"cell": {"a": 5.859, "c": 5.283}, "sites": [["Ag", "2e", 0.5, 0, 0], ["W", "1a", 0, 0, 0], ["S", "4n", 0.2129, 0.2129, 0.2614]], "relaxed_in": "r²SCAN+rVV10", "starting_structure": "a guess, made by putting other elements into another crystal's structure, and relaxing or resizing it with learned potentials"}, "ground_state": {"method": "r²SCAN+rVV10", "program": "dft", "energy_above_hull_meV_per_atom": 128, "magnetic_order": "none"}, "notes_on_the_results": {"notes": ["The remaining notes are on the crystal's structure and ground state.", "Another structure of this formula, one built by analogy with a form of Cu₂WS₄, in space group I-42m, lies 21 meV per atom below the crystal."]}, "run_times": {"this_property": ["r²SCAN+rVV10 single point with band energies (7 atoms, 48 k-points, bands at 42 k-points): 14 s on 4 vCPUs (AMD EPYC).", "r²SCAN+rVV10 single point with band energies, 4 runs (7 atoms, 48 k-points): from 7 s (bands at 143 k-points) to 15 s (bands at 320 k-points) on 16 vCPUs (AMD EPYC), summing to 47 s.", "BoltzTraP2, band interpolation and Boltzmann transport (7 atoms, 5 bands, 327 irreducible k-points): 6 s on 4 vCPUs (AMD EPYC).", "Together these used 14 vCPU-minutes."]}}